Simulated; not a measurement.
{"series": "Local modes of B_Si–Na_i(0) across hosts", "what_changes": "the host", "about": "These values are gathered from the members' own records, and the series may have further members that aren't given here. A pair of members is compared in the methods that have both. The methods disagree on it if two put it in opposite orders, each by more than any stated margin, and it's otherwise too close to tell if one is within that margin. Signs are counted likewise. A percentage is null where the mean size is within the margin. Agreement between methods doesn't show that they're right.", "quantities": [{"quantity": "the harmonic wavenumber of the highest local vibrational mode of the defect's light atoms and their neighbours, in cm⁻¹", "methods_and_checks": ["Plane-wave PAW DFT in VASP, by finite displacements, in cells of 64 to 224 sites. Each method relaxes the defect itself, on one fixed lattice. A mode counts as local only outside the host's phonon bands, so a defect with none may still vibrate faster than one whose mode lies in a gap between them. Another method's value is for the mode that is highest in r²SCAN, though it may not be that method's own highest. It's r²SCAN's value times their ratio, which may be from a smaller cell or fewer k-points. A small v is a vacancy. For modes of heavier atoms, r²SCAN passed a check against 45 measured lines in semiconductors, with none in an oxide. It found no mode for one. Its harmonic values of the rest were 2.0% off on average and 9% at worst, and its changes between defects in one host were 8% off, with the right sign in 269 of the 270 that were over 3%. HSE06 was about 2% off, and PBEsol and RPBE 3 to 4% too low."], "members": [{"member": "silicon", "note": "In r²SCAN it lies 31% above the host's phonon bands. The light atom with the largest share is B (86%), which is nearest to Si at 2.07 Å and Si at 2.18 Å.", "r²SCAN": 681.0, "HSE06": 693.0, "PBEsol": 676.0, "RPBE": 683.0}, {"member": "α-quartz SiO₂", "note": "In r²SCAN it lies in the gap between the host's phonon bands, from 861 to 1062 cm⁻¹. It's mostly a motion of the atoms about the light ones.", "r²SCAN": 988.0, "HSE06": 1003.0, "PBEsol": 971.0, "RPBE": 952.0}], "agreement": {"margin": 10.0, "all methods": {"on_each_member's_sign": {"agree": 2, "disagree": 0}, "on_each_pair's_order": {"agree": 1, "disagree": 0}}, "HSE06 against r²SCAN": {"on_each_member's_sign": {"agree": 2, "disagree": 0}, "on_each_pair's_order": {"agree": 1, "disagree": 0}, "mean_difference": 13.5, "mean_absolute_difference_as_percent_of_the_mean_size": 1.6, "mean_absolute_difference_in_changes_between_members_as_percent_of_their_mean_size": 1.0}, "PBEsol against r²SCAN": {"on_each_member's_sign": {"agree": 2, "disagree": 0}, "on_each_pair's_order": {"agree": 1, "disagree": 0}, "mean_difference": -11.0, "mean_absolute_difference_as_percent_of_the_mean_size": 1.3, "mean_absolute_difference_in_changes_between_members_as_percent_of_their_mean_size": 3.9}, "RPBE against r²SCAN": {"on_each_member's_sign": {"agree": 2, "disagree": 0}, "on_each_pair's_order": {"agree": 1, "disagree": 0}, "mean_difference": -17.0, "mean_absolute_difference_as_percent_of_the_mean_size": 2.3, "mean_absolute_difference_in_changes_between_members_as_percent_of_their_mean_size": 12.4}}}]}